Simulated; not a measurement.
{"material": "P6₃/mmc Tm(0001) on R-3c FeBO₃(0001)", "family": "metals on semiconductors and insulators", "design": {"substrate": "FeBO3", "film": "Tm", "fit": 1}, "method": "Our DFT code. r²SCAN+rVV10 with PAW at 480 eV and a dipole correction, on two stoichiometric slabs that meet at one interface, in vacuum. A metal's slab is about 12 Å thick, and another's about 18 to 22 Å, or less in the densest crystals. The learned potential PET-MAD, with D3, thins the strained film, relaxes each slab's far face, and searches the placings of a few stored endings. It moves a magnetic metal, and some other magnets, only as a whole, and those thin as a usual metal does. For up to three pairs of endings, DFT then relaxes up to 6 Å on each side of the interface, with the rest of the film rigid, and the same atoms of each slab alone. The values are those of the pair with the highest work of separation less the cost of its two cuts, which is the potential's less what the bare slabs gain in DFT. Band edges are the unstrained bulk crystals' in HSE06, plus spin–orbit shifts from r²SCAN in VASP where an element is as heavy as Cu (in a magnet, only with Se, Br, Te or I). They are lined up by the atoms' potentials in each slab's middle, and followed to the interface along any field there. Where a metal's carriers enter r²SCAN's own bands, they are read just behind the relaxed atoms. The crystals were relaxed once beforehand in VASP's r²SCAN+rVV10, and PET-MAD ranked their faces.", "check_against_measurements": {"summary": "The barriers were compared with published measurements on 249 pairs, whatever face was measured and with a pair's two barriers related by its measured gap, and were 0.45 eV off for electrons and 0.53 for holes (root mean square), with the largest misses on wide gaps. Their differences between two substrates under one metal beat predicting none, though for electrons only narrowly without the gaps of over 5 eV, but those between two metals on one substrate didn't: they were 0.44 eV off against 0.38, though 70% of those measured at 0.2 eV or more had the right sign. The works were compared with those of 62 pairs, mostly from liquid drops on ceramics or glass and then raised by 28% (the median by which the solid metals' calculated surface energies exceed their liquids' measured surface tensions), and were 0.76 J/m² too high on average, most of all on nitrides, SiC and diamond, and their differences were worse than predicting none (1.04 against 0.54 J/m²). The dipole is unchecked. Where two metals' barriers were calculated to differ by 0.65 eV or more, the measured difference was typically a third of that, so a ranking of metals is the calculation's, and may not hold in real contacts. The 25 electron barriers that were calculated at 0.6 eV or less, with 1.5 eV or more for holes, were 0.5 eV too low on average. About a fifth of the library was added after this comparison: most of its magnets, ordered alloys and semimetals, every crystal of over 24 atoms, and those with Pr, Nd or a noble gas. Eleven electron barriers with those metals, seven of them Cr's, were then 0.77 eV off, or 0.43 without Cr on BN, which was 2.2 eV too low. Three more were stopped unfinished.", "properties": {"electron barrier": {"bar": "missed, with an error in a change of substrate of 0.63 eV, against a bar of 0.40 and 1.31 for predicting no change", "least_change_taken_as_resolved": "0.65 eV"}, "hole barrier": {"bar": "missed, with an error in a change of substrate of 0.80 eV, against a bar of 0.40 and 1.71 for predicting no change", "least_change_taken_as_resolved": "0.8 eV"}}, "failed": {"a barrier's change between two metals on one substrate": "an error of 0.44 eV, against a bar of 0.40 and 0.38 for predicting no change", "work of separation": "an error in a change of 1.04 J/m², against a bar of 0.45 and 0.54 for predicting no change"}}, "known_limit": "Against measurements of liquid metals on crystals with a gap, this method's works of separation did worse than predicting no change. They are those of ideal, clean faces, and can be many times the measured ones, above all on diamond, SiC and nitrides. Where our DFT code holds a lanthanide's 4f shell in the core, it uses pslibrary's PAW files with an added f projector. That projector was set by agreement with VASP, so a repeat in VASP isn't wholly independent. Our DFT code often warns that a k-mesh, which is shifted off Γ, lacks the crystal's symmetry. For 107 bulk crystals with that warning, the HSE06 gaps were within 0.1 eV of VASP's. Its effect on the slabs is untested.", "no_result": "The electrons did not reach self-consistency.", "run_times": ["structure search with the learned potential PET-MAD and D3 (195 atoms): 853 s on 16 vCPUs (AMD EPYC).", "r²SCAN+rVV10 potentials and edges of a bulk crystal in our DFT code (10 atoms): 12 s on 16 vCPUs (AMD EPYC).", "HSE06 band edges of a bulk crystal in our DFT code (10 atoms): 19 s on 16 vCPUs (AMD EPYC).", "r²SCAN+rVV10 relaxation of a slab in our DFT code, 3 runs (35 to 195 atoms): 39 to 4,067 s each on 16 vCPUs (Intel Xeon).", "r²SCAN+rVV10 relaxation of a slab in our DFT code, with no result: 17,428 s on 16 vCPUs (Intel Xeon).", "r²SCAN+rVV10 single point of a slab in our DFT code (35 atoms): 33 s on 16 vCPUs (Intel Xeon).", "r²SCAN+rVV10 single point of a slab in our DFT code (160 atoms): 224 s on 60 vCPUs (Intel Xeon)."]}